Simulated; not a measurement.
{"capacitor": "A film of wurtzite AlN (0001), 8 cation planes thick, at the polar bulk's lattice, between RhAl(110) electrodes, polarised upwards, with one N moved from the film's outermost layer into the electrode at the top face", "model": "It's a periodic stack at 0 K, which starts as one domain with abrupt, coherent interfaces, though the search may move their outermost anions. One slab of the electrode joins the film's top to the next image's bottom, which shorts the capacitor. The cell's area is 83.3 Å², each plane has 10 of the film's cations, and the electrodes are strained onto it. Unless a change is named, the film starts stoichiometric, in whole bilayers. Polarisation is counted from the flat, layered form's, so it points to the metal-polar face.", "method": "Plane-wave PAW DFT in VASP 6.6.1 at 520 eV, with 2 irreducible k-points, Gaussian smearing of 0.15 eV and no spin. For each face the learned potential PET-MAD proposed structures, from a basin-hopping search of the registry and the outermost atoms' places, at one orientation of the electrode. The whole stack's atoms and its third cell vector were then relaxed in r²SCAN+rVV10, with PET-MAD proposing the steps. Every other method is a single point on that structure. In that relaxed stack PET-MAD tried 10 anions to take and 24 places for the atom. After three DFT steps its best starts had 0.01 eV and 0.00 eV over the one that was relaxed in r²SCAN+rVV10, as a neutral cell. The defect repeats every 83 Å² (1.2×10¹⁴ cm⁻²), with its nearest image 5.4 Å away. A defect can trade electrons with the electrodes, and a charged one is then a sheet of charge, which can cost more than a dilute one would. No atom enters or leaves the cell. Where atoms took each other's sites, the defect is given where it ended. The emptied site is carried with the cation planes beside it. The bands' shifts are those of the electrostatic potential at the cations. A barrier is the distance from the Fermi level to the film's band edge, extrapolated to its outermost cations along the straight line of the electrostatic potential at its middle's atoms, whose slope is the field. In a polar (001) fluorite that line is fitted with a tail from each face, which falls to 31% a plane, so its field is the one that the middle would have without the faces' distortions. r²SCAN+rVV10's edges are those of a crystal that repeats the film's middle, on a Γ-centred mesh and without spin–orbit coupling. A layer's offset is null where it lacks a fifth or more of the bulk's anions.", "known_errors": "These energies have no measured values to be checked against. Faces of nearly the same energy can have very different barriers, and the search can miss a lower one. Between HfO₂, Hf₀.₅Zr₀.₅O₂ and ZrO₂ on one electrode, beyond the usual shift between those films, 30% of the barriers differed by over 0.25 eV (14% of their mean), and the worst by 2.5 eV, which can reverse the change on switching. So such a difference may come from the face that was found, and not from the film or electrode.", "numerical_checks": "The relaxation took 5 DFT points, and left a largest force of 0.018 eV/Å. A single point with spin ended with no moment over 0.05 µB.", "doubts": ["The electrode is strained by up to 6.4%.", "Some of these results are doubtful; see the notes after them."], "the_film's_bulk": {"lattice": "stress-free", "atoms_in_its_cell": 4, "that_cell's_r²SCAN+rVV10_edges_A": [3.101, 3.101, 4.968], "angles_deg": [90.0, 90.0, 120.0], "gaps_eV": {"r²SCAN+rVV10": 4.93, "PBEsol": 4.22, "LDA": 4.32, "RPBE": 4.34, "TASK": 6.01, "HSE06": 5.67}, "the_polar_phase's_r²SCAN+rVV10_polarisation_across_the_film_uC_per_cm2": 135.2, "its_PBEsol_optical_permittivity": 4.7}, "the_electrodes": {"crystal": "CsCl-type RhAl", "face": "RhAl(110)", "r²SCAN+rVV10_bulk_a_b_c_A": [2.975, 2.975, 2.975], "principal_strains_to_fit_the_film_percent": [6.4, 4.2], "atomic_planes": 5, "atoms_in_its_first_plane": {"Al": 6, "Rh": 6}}, "energy_to_make_it_eV": {"r²SCAN+rVV10": 4.61, "PBEsol": 4.04, "LDA": 3.91, "RPBE": 4.49, "the_methods_agree_in_sign": "yes", "PBEsol_on_a_finer_k-mesh": 4.17}, "without_the_defect": {"outcome": "It stays polar, with 100% of the bulk's polarisation across its middle.", "r²SCAN+rVV10_barriers_at_the_bottom_and_top_eV": {"for_electrons": [3.12, 2.97], "for_holes": [1.8, 1.95]}}, "r²SCAN+rVV10_surroundings": {"the_emptied_site": {"height_above_the_bottom_cation_plane_A": 16.73, "its_nearest_atoms_before_A": "Al 1.85; Al 1.87; Al 1.88; Al 1.92", "and_after_A": "Al 1.72; Al 1.82; Al 1.89; Al 2.18; Rh 2.68; N 2.99"}, "the_moved_or_added_atom": {"height_above_the_bottom_cation_plane_A": 22.01, "its_nearest_atoms_A": "Al 1.88; Al 1.92; Al 1.97; Rh 2.07; Rh 2.08; Al 2.82; Rh 2.98", "Bader_charge_e": -1.94, "depth_past_the_electrode's_first_plane_of_metal_A": 2.14}, "electrons_that_the_electrode's_own_atoms_gain_at_the_bottom_and_top_by_Bader": [-0.11, -0.96], "cation_planes_from_the_bottom": {"height_A": [0.0, 2.48, 4.96, 7.45, 9.93, 12.41, 14.89, 17.44], "cations'_offset_above_their_layer's_anions_A": [0.57, 0.58, 0.58, 0.58, 0.58, 0.58, 0.59, 0.64], "that_offset_in_the_bulk_A": [0.59, 0.59, 0.59, 0.59, 0.59, 0.59, 0.59, 0.59], "states_at_the_Fermi_level_per_eV_and_cation": [0.0051, 0.0009, 8.6e-05, 1.5e-05, 4.5e-05, 0.00048, 0.0044, 0.015], "cations'_mean_Bader_charge_e": [2.39, 2.4, 2.4, 2.4, 2.4, 2.4, 2.34, 2.13], "that_offset_without_the_defect_A": [0.57, 0.58, 0.59, 0.59, 0.59, 0.59, 0.59, 0.62], "the_defect's_shift_of_the_bands_against_the_Fermi_level_eV": [-0.01, -0.04, -0.07, -0.1, -0.13, -0.16, -0.19, -0.22]}}, "r²SCAN+rVV10_structure": {"formula": "N80Al110Rh30", "cell_A": [[0.0, 5.371, 0.0], [-15.503, 0.0, 0.0], [0.847, 1.396, 30.551]], "only_these_atoms_are_printed": "those within 4.5 Å of the defect", "the_emptied_site_x_y_z_A": [-9.28, 0.03, 16.73], "atoms_x_y_z_A": "N -12.34 3.58 14.29; N -9.24 3.58 14.29; N -10.79 0.89 14.30; N -7.69 0.91 14.32; N -6.16 3.60 14.33; Al -9.23 5.37 14.84; Al -10.79 2.68 14.88; Al -12.33 5.36 14.89; Al -7.70 2.70 14.92; Al -6.16 0.01 14.95; N -10.77 2.72 16.76; N -12.30 5.34 16.80; N -7.75 2.70 16.82; N -6.21 0.04 16.87; Al -9.26 3.78 17.30; Al -12.38 3.51 17.39; Al -7.84 0.90 17.45; Al -6.18 3.59 17.51; Al -10.97 1.04 17.65; Rh -9.40 0.08 19.41; Rh -4.15 1.74 19.85; Al -9.73 2.84 19.85; Al -4.20 4.42 19.91; Al -12.23 4.61 19.91; Rh -6.74 3.50 19.99; Al -6.78 0.90 20.11; Al -10.93 1.01 21.76; Al -8.44 4.55 21.77; Rh -8.60 2.06 21.84; Rh -10.95 3.74 21.86; Al -5.33 2.68 21.87; Al -2.88 0.89 21.89; Rh -5.23 5.23 21.94; N -7.19 0.56 22.01; Rh -6.79 3.59 23.80; Al -6.88 1.03 23.84; Rh -9.68 0.14 23.86; Rh -4.22 1.79 23.91; Al -9.58 2.84 23.94; Al -4.20 4.48 24.01; Al -8.17 4.59 25.73; Rh -8.25 1.88 25.86; Rh -5.61 0.19 25.92"}, "notes_on_the_results": {"doubts": ["In the capacitor that it's compared with, a finer k-mesh moves PBEsol's barriers by up to 0.031 eV (0.7% of its gap), and the voltage across the film from -0.165 to -0.217 V (by 31%).", "At one face or both, the electrode's atoms moved by a median of up to 0.3 Å against the film, so the energy includes its sliding or rearranging."]}, "run_times": ["r²SCAN+rVV10 relaxation of the film's bulk crystal in VASP (4 atoms): 126 s on 32 vCPUs (AMD EPYC).", "r²SCAN+rVV10, PBEsol, LDA, RPBE, TASK band edges of the film's bulk crystal in VASP (4 atoms): 22 s on 32 vCPUs (AMD EPYC).", "HSE06 band edges of the film's bulk crystal in VASP (4 atoms): 49 s on 32 vCPUs (AMD EPYC).", "r²SCAN+rVV10 Berry phases and PBEsol optical permittivity of the film's bulk crystal in VASP (4 atoms): 206 s on 32 vCPUs (Intel Xeon).", "r²SCAN+rVV10 relaxation of an electrode's bulk crystal in VASP (2 atoms): 98 s on 16 vCPUs (AMD EPYC).", "search for an interface's structure with the learned potential PET-MAD, 2 runs (140 atoms): 493 to 570 s each on 32 vCPUs (AMD EPYC).", "first relaxation of a capacitor with the learned potential PET-MAD (220 atoms): 25 s on 8 vCPUs (AMD EPYC).", "r²SCAN+rVV10 relaxation of a capacitor in VASP, with steps from PET-MAD, 4 runs (220 atoms): 934 to 2,725 s each on 32 vCPUs (AMD EPYC, Intel Xeon).", "search for a defect's site with the learned potential PET-MAD, 2 runs (220 atoms): 240 to 329 s each on 32 vCPUs (AMD EPYC).", "r²SCAN+rVV10 single point of a capacitor in VASP, with Bader charges by critic2, 2 runs (220 atoms): 882 to 958 s each on 32 vCPUs (AMD EPYC, Intel Xeon).", "PBEsol, LDA, RPBE single points of a capacitor in VASP, 2 runs (220 atoms): 915 to 1,003 s each on 32 vCPUs (AMD EPYC).", "PBEsol single point of a capacitor in VASP, 2 runs (220 atoms): 738 to 922 s each on 32 vCPUs (AMD EPYC).", "r²SCAN+rVV10 single point of a capacitor with spin in VASP, 2 runs (220 atoms): 1,808 to 1,873 s each on 32 vCPUs (AMD EPYC).", "TASK single point of a capacitor in VASP (220 atoms): 871 s on 32 vCPUs (AMD EPYC).", "r²SCAN+rVV10 band edges and Berry phase of a crystal that repeats the film's middle in VASP (4 atoms): 68 s on 32 vCPUs (AMD EPYC)."]}